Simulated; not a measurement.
{"formula": "Cs6PbS4", "space_group": "P6_3mc", "property": "effective masses", "method": {"name": "r²SCAN+rVV10 without spin–orbit coupling or phonons, as the bare bands' conductivity masses, averaged over each edge's carriers at 300 K", "program": "The DFT code and BoltzTraP2 26.3.1", "known_error": "We have no test on bands as narrow as its holes', whose masses depend strongly on the functional, and whose real carriers often hop as small polarons, while in our tests the electrons' masses of 12 semiconductors were 8% off HSE06's."}, "notes": ["A carrier's mass is the harmonic mean over directions.", "The distance to the next band is the least at one k-point, among the states within 0.1 eV of the edge.", "Spin–orbit coupling on its heavy atoms can change the masses markedly.", "Spin–orbit coupling splits a degenerate valence top, and can make the holes' density-of-states mass lighter."], "caution": "The crystal's structure or ground state is in some doubt; see the notes after the results.", "values": {"electron_mass_mₑ": 2.9, "electron_masses_by_direction_mₑ": {"in the ab plane": 10, "along c": 1.2}, "electron_density_of_states_mass_mₑ": 3.8, "effective_density_of_conduction_states_at_300_K_per_cm3": 1.9e+20, "conduction_bottom_at": "K", "distance_to_the_next_conduction_band_eV": 0.47, "hole_mass_mₑ": 11, "hole_masses_by_direction_mₑ": {"in the ab plane": 8.2, "along c": 47}, "hole_density_of_states_mass_mₑ": 17, "effective_density_of_valence_states_at_300_K_per_cm3": 1.7e+21, "valence_top_at": "H", "distance_to_the_next_valence_band_eV": 0.0}, "structure": {"cell": {"a": 11.214, "c": 7.949}, "sites": [["Cs", "6c", 0.1477, 0.8523, 0], ["Cs", "6c", 0.4731, 0.5269, 0.3039], ["Pb", "2b", "1/3", "2/3", 0.6754], ["S", "2b", "1/3", "2/3", 0.0205], ["S", "6c", 0.1898, 0.8102, 0.5804]], "relaxed_in": "r²SCAN+rVV10", "starting_structure": "a guess, made by putting other elements into another crystal's structure, and relaxing or resizing it with learned potentials"}, "ground_state": {"method": "r²SCAN+rVV10", "program": "dft", "energy_above_hull_meV_per_atom": 0, "magnetic_order": "none"}, "notes_on_the_results": {"notes": ["Two bands meet at the valence top, to within 5 meV.", "The remaining notes are on the crystal's structure and ground state.", "Spin–orbit coupling narrows the gap in r²SCAN+rVV10 little, if at all. In our tests on such compounds of Pb, Bi or Po, that gap was typically 20 to 30% narrower than HSE06's, which may itself be too wide."]}, "run_times": {"this_property": ["r²SCAN+rVV10 single point with band energies, 4 runs (22 atoms, 12 k-points): from 34 s (bands at 16 k-points) to 2.6 min (bands at 320 k-points) on 16 vCPUs, summing to 5.4 min.", "r²SCAN+rVV10 single point with band energies (22 atoms, 12 k-points, bands at 1 k-point): 30 s on 4 vCPUs (Intel Xeon).", "BoltzTraP2, band interpolation and Boltzmann transport (22 atoms, 6 bands, 67 irreducible k-points): 3 s on 4 vCPUs (AMD EPYC).", "Together these used 89 vCPU-minutes."]}}